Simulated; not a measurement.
{"formula": "NaSbO2F2", "space_group": "P2_1/c", "property": "orbital make-up of the electronic states", "method": {"name": "r²SCAN, with Löwdin's projections of the states", "program": "our DFT code", "known_error": "In our tests on 61 crystals, our DFT code and VASP agreed within 0.05 eV on a centre and 1 point on a share nine times in ten, but another choice of orbitals often changes a share by 10 to 60% of itself, and typically moves a centre by 0.1 eV, or by 0.3 for an early metal's d and 0.7 for a metal's p."}, "notes": ["Our DFT code projects the states on free atoms' orbitals, made orthogonal by Löwdin's method, and our own script averages over energy, so counts and shares are approximate.", "A shell's centre is the mean energy of the middle 80% of its filled states, over all its element's atoms, and its marks are the means around their 10% and 90% points. Its count includes its share of the bonds, so a formally empty shell has one too.", "What a shell has below the lowest energy that is counted, as in the 2s bands of N, O and F, is left out, so its count can be short.", "Energies are from the valence-band top, and states are counted down to −12 eV, or −17 for Sb 5s. A shell may have gaps between its marks, so its centre is a mean and needn't be a level. Weight in a distant band can pull a mark far out, and the centre too.", "The shares of the highest filled and the lowest empty state are means over any states that are degenerate with them. Those within 0.3 eV can differ, since a flatter band nearby can outweigh that state.", "The rest of the states lies in shells that aren't named, such as most elements' outer s, or in no orbital, as between the atoms. Most metals' empty p shells aren't projected on, so their neighbours' counts and shares take in part of that weight.", "These states are calculated without spin–orbit coupling, which would split Sb 5p.", "The remaining notes are on the crystal's structure and ground state.", "The gap in r²SCAN is typically 20 to 30% too narrow, by our tests."], "structure": {"cell": {"a": 7.775, "b": 5.433, "c": 7.288, "beta": 100.28}, "sites": [["Na", "4e", 0.1558, 0.2256, 0.3777], ["Sb", "4e", 0.348, 0.7345, 0.203], ["O", "4e", 0.3237, 0.6308, 0.9449], ["O", "4e", 0.438, 0.083, 0.8009], ["F", "4e", 0.1184, 0.5677, 0.1909], ["F", "4e", 0.1966, 0.0172, 0.1146]], "relaxed_in": "r²SCAN", "starting_structure": "a guess, made by putting other elements into another crystal's structure, and relaxing or resizing it with learned potentials"}, "values": {"filled_shells": {"Sb 5s": {"electrons_per_atom": 0.7, "centre_eV": -7.96, "lower_mark_eV": -9.3, "upper_mark_eV": -5.0}, "Sb 5p": {"electrons_per_atom": 1.0, "centre_eV": -4.46, "lower_mark_eV": -6.3, "upper_mark_eV": -1.9}, "O 2p": {"electrons_per_atom": 5.1, "centre_eV": -1.66, "lower_mark_eV": -5.7, "upper_mark_eV": -0.2}, "F 2p": {"electrons_per_atom": 5.7, "centre_eV": -3.07, "lower_mark_eV": -5.0, "upper_mark_eV": -1.8}}, "shares_within_0.3_eV_of_the_valence_band_top_percent": {"O 2p": 92, "F 2p": 6, "Sb 5p": 1, "the rest": 2}, "shares_within_0.3_eV_of_the_conduction_band_bottom_percent": {"Sb 5s": 38, "O 2p": 21, "F 2p": 10, "Sb 5p": 1, "the rest": 31}, "shares_of_the_highest_filled_state_percent": {"O 2p": 92, "F 2p": 6, "the rest": 1}, "shares_of_the_lowest_empty_state_percent": {"Sb 5s": 36, "O 2p": 20, "F 2p": 9, "the rest": 35}}, "ground_state": {"method": "r²SCAN", "program": "our DFT code", "energy_above_hull_meV_per_atom": 0, "magnetic_order": "none"}, "run_times": {"this_property": ["Our DFT code, r²SCAN single point with density of states (24 atoms, 80 k-points, 640-point k-mesh for the density of states): 31 s on 16 vCPUs (AMD EPYC)."]}}